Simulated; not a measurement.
{"series": "Thermal ALD from Ir(acac)(CO)2 and O3", "what_changes": "the film or its face", "about": "These values are gathered from the members' own records, and the series may have further members that aren't given here. A pair of members is compared in the methods that have both. The methods disagree on it if two put it in opposite orders, each by more than any stated margin, and it's otherwise too close to tell if one is within that margin. Signs are counted likewise. A percentage is null where the mean size is within the margin. Agreement between methods doesn't show that they're right.", "quantities": [{"quantity": "the lowest temperature at which the film grows, limited or not, in K", "methods_and_checks": ["Our own mean-field simulations of thermal ALD on one face of the film, every 25 °C from 50 to 650 °C, with rate constants from plane-wave DFT: rev-vdW-DF2's structures and vibrations, and each functional's single points. Doses are 10 Pa of the precursor for 2 s and 100 Pa of each co-reactant for 10 s. optB88-vdW is close kin to rev-vdW-DF2, and RPBE has no dispersion, which can give a molecule a false barrier to landing. The model has only the film's own surface and buries free carbon only where a quantity says so, so it can miss the decomposition that ends a real window. It assumes that by-products never return, so that an uphill cycle can run, that a dose of Si or B limits itself, and that just one layer of a compound film can react in a cycle, and mixes freely. It also assumes that H and a co-reactant's own species don't crowd the precursor's, though in DFT's layers they do. Many windows rest on that, so a note gives rev-vdW-DF2's value with shared crowding where it differs. Each cycle has its own list of steps, whose choice can change a carbon-bearing precursor's growth hundreds of times, and decide whether there is any. A full layer can jam, since a step's products need their whole size in it, which can give a false lack of growth. Growth can be very sensitive to those sizes: making one residue 7% smaller cut one cycle's a hundredfold, and giving fragments that differ only in H their own sizes, in place of one, moved some onsets by over 200 K, in several functionals alike. Growth counts as the film's where it's near its composition, the precursor doesn't go on depositing with its residues, and no one foreign solid stays favoured, with over one atom a nm² of its foreign elements on the face, through all the doses (in unlimited growth, the precursor's) of the last cycle, or of most of the last ones where they swing. One usually is after some dose, so a real film may be impure. Growth doesn't count as self-limited where a longer dose of the precursor, or of a co-reactant with Al or Zn, was found to raise the deposit steeply, to several layers. All four functionals put every checked deposition from a halide, a carbonyl or RuO4 too far uphill, by about half of its enthalpy's mean size, so a lack of growth, or etching, may be false even where they agree. This model missed our pass mark against published processes (70% of each outcome right, and temperatures within 50 K, better than guessing their median and 75% in order). So did an earlier version, whose cases guided its changes. It ran at its own doses, on flat faces, and is fitted to no case, but wasn't built blind to any. Growth counted, self-limited or not, at any temperature that the paper tried, unless one foreign solid stayed favoured. The figures are rev-vdW-DF2's. Its new cases are too few for a pass. Of 6 processes that grew the metal, it grew it in 3, but all of those are just old cases with one more dose. In 6 that grew an oxide or a nitride, it grew no metal, but nothing else either. For 7 precursors, its temperatures of decomposition were a mean 219 K from the published ones (42% of the absolute temperature; +162 K with its sign), or 120 K (23%; +40 K) if their carbon can become graphite, against 85 K for guessing their median. Many of the published ones are only upper bounds, and one is disputed. On the old cases, which are no test of the changes, it grew the metal in 19 of the 24 that did (RPBE in 4, and rev-vdW-DF2 in 2 if every adsorbate crowds every other), and wrongly in 3 of the 11 that didn't. It was off by 78 K (16%; +58 K) in 18 lowest reported temperatures of growth, against 47 K for guessing, and by 267 K (50%; +255 K) in 8 of decomposition, or 126 K (24%; +37 K) with graphite, against 86 K. Temperatures outside 50 to 650 °C count as those ends, and without graphite 9 of the 15 precursors didn't decompose below 650 °C. Most of the processes that grew the metal burn the ligands of Ru, Rh or Ir, and none confirms the model's growth from a chloride, or of a silicide or an aluminide. The model also missed our pass mark on published processes for Co, Cu, Ni, Pt, W and four nitrides, with no silicide or aluminide among them. They were listed beforehand, but the model was then changed after runs on closely related cycles, and a few weren't calculated. In rev-vdW-DF2 it grew the metal in 13 of 15 that did (7 if every adsorbate crowds every other, and 4 in RPBE), though two of those were only a Cu precursor's own decomposition. The count stayed at 13 until more of nitrogen's steps were added, which made it 14, but that came after these results had been seen, so the gain is no test. It grew the metal in just 2 of 12 more that had been set aside as poorer tests. It grew a conducting nitride in 2 of 10 that did, and only from 450 °C. Of 28 that gave an oxide, another nitride or nothing, it wrongly grew the conductor in 11 (4 with that crowding), and nothing in 14. With O₂ or O₃ as the only co-reactant, all 12 processes of Co, Cu, Ni and W really gave oxides, but it gave the metal in 7. It was off by a mean 122 K (23% of the absolute temperature; +89 K with its sign) in 11 lowest reported temperatures of growth, most of all on the nitrides, against 79 K for guessing their median. In 11 temperatures of decomposition, many only bounds and none on Cu or Ni, it was off by 264 K (51%; +264 K), or 135 K (26%; +84 K) with graphite, against 66 K. Those figures count as 650 °C the 2 that didn't grow below that, and the 7 that didn't decompose (1 with graphite)."], "members": [{"member": "Ir(100)", "note": "None up to 923 K in RPBE. Perhaps lower in rev-vdW-DF2 and optB88-vdW. With shared crowding, 573 K. The model keeps such atoms on top, for another dose to remove, so a real film may be less pure, or that solid. The precursor's carbon has no sink in the model's main runs, so any that stays shuts the face, and limits the growth by assumption. A lack of deposition by the precursor alone, or a window's upper end, is therefore no sign that it's stable. In the other limit, if its carbon can also become graphite with no barrier, which may be too easy, the precursor alone first goes on depositing at 175 °C in rev-vdW-DF2. Only bare C atoms and chains become graphite, so any other fragments can jam the face, and delay that by over 100 K. IrO2 or IrO3 leaves as fast as its vapour pressure in the model allows at 325 to 650 °C in rev-vdW-DF2; 500 to 650 °C in r²SCAN+rVV10; 350 to 650 °C in optB88-vdW. That rate is an upper bound, and the pressure can be several powers of ten off, so any etching, onset or end of growth there is unsure. Up to 400 °C the film is etched as IrO3 in only some functionals (400 °C in rev-vdW-DF2; 50 to 400 °C in RPBE), so that may be their error. At 50 °C that gas's vapour pressure is about 1e-21 Pa in rev-vdW-DF2, 1e-30 Pa in r²SCAN+rVV10, 1e-22 Pa in optB88-vdW and 1e2 Pa in RPBE.", "rev-vdW-DF2": 323.0, "r²SCAN+rVV10": 348.0, "optB88-vdW": 323.0}, {"member": "Ir(111)", "note": "None up to 923 K in RPBE. With shared crowding, 573 K. The cycles already deposit from 423 K in rev-vdW-DF2 (solid IrO2), and only the favouring of that solid keeps this from counting. How much of it would form wasn't calculated. At 250 °C rev-vdW-DF2 favours solid C after Ir(acac)(CO)2, by 1.01 eV an atom; and IrO2 after O3, by 1.05 eV an atom. The model keeps such atoms on top, for another dose to remove, so a real film may be less pure, or that solid. The precursor's carbon has no sink in the model's main runs, so any that stays shuts the face, and limits the growth by assumption. A lack of deposition by the precursor alone, or a window's upper end, is therefore no sign that it's stable. In the other limit, if its carbon can also become graphite with no barrier, which may be too easy, the precursor alone first goes on depositing at 175 °C in rev-vdW-DF2. Only bare C atoms and chains become graphite, so any other fragments can jam the face, and delay that by over 100 K. IrO2 or IrO3 leaves as fast as its vapour pressure in the model allows at 325 to 350 and 425 to 650 °C in rev-vdW-DF2; 500 to 650 °C in r²SCAN+rVV10; 325 to 650 °C in optB88-vdW. That rate is an upper bound, and the pressure can be several powers of ten off, so any etching, onset or end of growth there is unsure. Up to 400 °C the film is etched as IrO3 in only some functionals (50 to 400 °C in RPBE), so that may be their error. At 50 °C that gas's vapour pressure is about 1e-21 Pa in rev-vdW-DF2, 1e-30 Pa in r²SCAN+rVV10, 1e-22 Pa in optB88-vdW and 1e2 Pa in RPBE. Near or below the simulated amounts of O*, DFT's layers rebuild the face or react, so their saturation is unsure, and a real face may go on reacting.", "rev-vdW-DF2": 448.0, "r²SCAN+rVV10": 423.0, "optB88-vdW": 473.0}, {"member": "Ir(211)", "note": "None up to 923 K in RPBE. With shared crowding, 648 K. The cycles already deposit from 498 K in optB88-vdW (solid IrO2), and only the favouring of that solid keeps this from counting. How much of it would form wasn't calculated. At 300 °C rev-vdW-DF2 favours solid C after Ir(acac)(CO)2, by 1.11 eV an atom; and IrO2 after O3, by 1.06 eV an atom. The model keeps such atoms on top, for another dose to remove, so a real film may be less pure, or that solid. In the model all sites are alike, and each fragment and top has the best place that was found, so on this face every site can act as the step's edge, and the terraces have no paths of their own. As the precursor lands, a ligand already lets go of much of its hold on the metal, so its binding includes that, and its first barriers aren't those of the whole molecule. Whether a search finds such a form is partly chance, and can make similar precursors' binding differ by over 2 eV. The precursor's carbon has no sink in the model's main runs, so any that stays shuts the face, and limits the growth by assumption. A lack of deposition by the precursor alone, or a window's upper end, is therefore no sign that it's stable. In the other limit, if its carbon can also become graphite with no barrier, which may be too easy, the precursor alone first goes on depositing at 200 °C in rev-vdW-DF2. Only bare C atoms and chains become graphite, so any other fragments can jam the face, and delay that by over 100 K. IrO2 or IrO3 leaves as fast as its vapour pressure in the model allows at 325 and 400 to 650 °C in rev-vdW-DF2; 500 to 650 °C in r²SCAN+rVV10; 325 to 650 °C in optB88-vdW; 75 °C in RPBE. That rate is an upper bound, and the pressure can be several powers of ten off, so any etching, onset or end of growth there is unsure. Up to 400 °C the film is etched as IrO3 in only some functionals (400 °C in rev-vdW-DF2; 50 to 400 °C in RPBE), so that may be their error. At 50 °C that gas's vapour pressure is about 1e-21 Pa in rev-vdW-DF2, 1e-30 Pa in r²SCAN+rVV10, 1e-22 Pa in optB88-vdW and 1e2 Pa in RPBE. In rev-vdW-DF2 at 50 to 100 and 150 to 475 °C the cycles leave over 1.5 units of adsorbed oxide on each nm². It's crowded by its footprint, a rough rule on which the growth can depend strongly.", "rev-vdW-DF2": 473.0, "r²SCAN+rVV10": 473.0, "optB88-vdW": 523.0}], "agreement": {"margin": 25.0, "all methods": {"on_each_member's_sign": {"agree": 3, "disagree": 0}, "on_each_pair's_order": {"agree": 2, "disagree": 0, "too_close_to_tell": 1}}, "r²SCAN+rVV10 against rev-vdW-DF2": {"on_each_member's_sign": {"agree": 3, "disagree": 0}, "on_each_pair's_order": {"agree": 2, "disagree": 0, "too_close_to_tell": 1}, "mean_difference": 0.0, "mean_absolute_difference_as_percent_of_the_mean_size": 4.0, "mean_absolute_difference_in_changes_between_members_as_percent_of_their_mean_size": 33.3}, "optB88-vdW against rev-vdW-DF2": {"on_each_member's_sign": {"agree": 3, "disagree": 0}, "on_each_pair's_order": {"agree": 2, "disagree": 0, "too_close_to_tell": 1}, "mean_difference": 25.0, "mean_absolute_difference_as_percent_of_the_mean_size": 6.0, "mean_absolute_difference_in_changes_between_members_as_percent_of_their_mean_size": 33.3}}}, {"quantity": "the lowest temperature at which the precursor by itself goes on depositing its metal, or a carbide, nitride, oxide or phosphide of it, in K", "methods_and_checks": ["Our own mean-field simulations of thermal ALD on one face of the film, every 25 °C from 50 to 650 °C, with rate constants from plane-wave DFT: rev-vdW-DF2's structures and vibrations, and each functional's single points. Doses are 10 Pa of the precursor for 2 s and 100 Pa of each co-reactant for 10 s. optB88-vdW is close kin to rev-vdW-DF2, and RPBE has no dispersion, which can give a molecule a false barrier to landing. The model has only the film's own surface and buries free carbon only where a quantity says so, so it can miss the decomposition that ends a real window. It assumes that by-products never return, so that an uphill cycle can run, that a dose of Si or B limits itself, and that just one layer of a compound film can react in a cycle, and mixes freely. It also assumes that H and a co-reactant's own species don't crowd the precursor's, though in DFT's layers they do. Many windows rest on that, so a note gives rev-vdW-DF2's value with shared crowding where it differs. Each cycle has its own list of steps, whose choice can change a carbon-bearing precursor's growth hundreds of times, and decide whether there is any. A full layer can jam, since a step's products need their whole size in it, which can give a false lack of growth. Growth can be very sensitive to those sizes: making one residue 7% smaller cut one cycle's a hundredfold, and giving fragments that differ only in H their own sizes, in place of one, moved some onsets by over 200 K, in several functionals alike. Growth counts as the film's where it's near its composition, the precursor doesn't go on depositing with its residues, and no one foreign solid stays favoured, with over one atom a nm² of its foreign elements on the face, through all the doses (in unlimited growth, the precursor's) of the last cycle, or of most of the last ones where they swing. One usually is after some dose, so a real film may be impure. Growth doesn't count as self-limited where a longer dose of the precursor, or of a co-reactant with Al or Zn, was found to raise the deposit steeply, to several layers. All four functionals put every checked deposition from a halide, a carbonyl or RuO4 too far uphill, by about half of its enthalpy's mean size, so a lack of growth, or etching, may be false even where they agree. This model missed our pass mark against published processes (70% of each outcome right, and temperatures within 50 K, better than guessing their median and 75% in order). So did an earlier version, whose cases guided its changes. It ran at its own doses, on flat faces, and is fitted to no case, but wasn't built blind to any. Growth counted, self-limited or not, at any temperature that the paper tried, unless one foreign solid stayed favoured. The figures are rev-vdW-DF2's. Its new cases are too few for a pass. Of 6 processes that grew the metal, it grew it in 3, but all of those are just old cases with one more dose. In 6 that grew an oxide or a nitride, it grew no metal, but nothing else either. For 7 precursors, its temperatures of decomposition were a mean 219 K from the published ones (42% of the absolute temperature; +162 K with its sign), or 120 K (23%; +40 K) if their carbon can become graphite, against 85 K for guessing their median. Many of the published ones are only upper bounds, and one is disputed. On the old cases, which are no test of the changes, it grew the metal in 19 of the 24 that did (RPBE in 4, and rev-vdW-DF2 in 2 if every adsorbate crowds every other), and wrongly in 3 of the 11 that didn't. It was off by 78 K (16%; +58 K) in 18 lowest reported temperatures of growth, against 47 K for guessing, and by 267 K (50%; +255 K) in 8 of decomposition, or 126 K (24%; +37 K) with graphite, against 86 K. Temperatures outside 50 to 650 °C count as those ends, and without graphite 9 of the 15 precursors didn't decompose below 650 °C. Most of the processes that grew the metal burn the ligands of Ru, Rh or Ir, and none confirms the model's growth from a chloride, or of a silicide or an aluminide. The model also missed our pass mark on published processes for Co, Cu, Ni, Pt, W and four nitrides, with no silicide or aluminide among them. They were listed beforehand, but the model was then changed after runs on closely related cycles, and a few weren't calculated. In rev-vdW-DF2 it grew the metal in 13 of 15 that did (7 if every adsorbate crowds every other, and 4 in RPBE), though two of those were only a Cu precursor's own decomposition. The count stayed at 13 until more of nitrogen's steps were added, which made it 14, but that came after these results had been seen, so the gain is no test. It grew the metal in just 2 of 12 more that had been set aside as poorer tests. It grew a conducting nitride in 2 of 10 that did, and only from 450 °C. Of 28 that gave an oxide, another nitride or nothing, it wrongly grew the conductor in 11 (4 with that crowding), and nothing in 14. With O₂ or O₃ as the only co-reactant, all 12 processes of Co, Cu, Ni and W really gave oxides, but it gave the metal in 7. It was off by a mean 122 K (23% of the absolute temperature; +89 K with its sign) in 11 lowest reported temperatures of growth, most of all on the nitrides, against 79 K for guessing their median. In 11 temperatures of decomposition, many only bounds and none on Cu or Ni, it was off by 264 K (51%; +264 K), or 135 K (26%; +84 K) with graphite, against 66 K. Those figures count as 650 °C the 2 that didn't grow below that, and the 7 that didn't decompose (1 with graphite)."], "members": [{"member": "Ir(100)", "note": "No temperature can be given in rev-vdW-DF2, r²SCAN+rVV10, optB88-vdW and RPBE. The precursor's carbon has no sink in the model's main runs, so any that stays shuts the face, and limits the growth by assumption. A lack of deposition by the precursor alone, or a window's upper end, is therefore no sign that it's stable. In the other limit, if its carbon can also become graphite with no barrier, which may be too easy, the precursor alone first goes on depositing at 175 °C in rev-vdW-DF2. Only bare C atoms and chains become graphite, so any other fragments can jam the face, and delay that by over 100 K."}, {"member": "Ir(111)", "note": "No temperature can be given in RPBE. The precursor's carbon has no sink in the model's main runs, so any that stays shuts the face, and limits the growth by assumption. A lack of deposition by the precursor alone, or a window's upper end, is therefore no sign that it's stable. In the other limit, if its carbon can also become graphite with no barrier, which may be too easy, the precursor alone first goes on depositing at 175 °C in rev-vdW-DF2. Only bare C atoms and chains become graphite, so any other fragments can jam the face, and delay that by over 100 K. Near or below the simulated amounts of O*, DFT's layers rebuild the face or react, so their saturation is unsure, and a real face may go on reacting.", "rev-vdW-DF2": 573.0, "r²SCAN+rVV10": 598.0, "optB88-vdW": 573.0}, {"member": "Ir(211)", "note": "No temperature can be given in RPBE. With shared crowding, 648 K. In the model all sites are alike, and each fragment and top has the best place that was found, so on this face every site can act as the step's edge, and the terraces have no paths of their own. As the precursor lands, a ligand already lets go of much of its hold on the metal, so its binding includes that, and its first barriers aren't those of the whole molecule. Whether a search finds such a form is partly chance, and can make similar precursors' binding differ by over 2 eV. The precursor's carbon has no sink in the model's main runs, so any that stays shuts the face, and limits the growth by assumption. A lack of deposition by the precursor alone, or a window's upper end, is therefore no sign that it's stable. In the other limit, if its carbon can also become graphite with no barrier, which may be too easy, the precursor alone first goes on depositing at 200 °C in rev-vdW-DF2. Only bare C atoms and chains become graphite, so any other fragments can jam the face, and delay that by over 100 K.", "rev-vdW-DF2": 898.0, "r²SCAN+rVV10": 823.0, "optB88-vdW": 523.0}], "agreement": {"margin": 25.0, "all methods": {"on_each_member's_sign": {"agree": 2, "disagree": 0}, "on_each_pair's_order": {"agree": 0, "disagree": 1}}, "r²SCAN+rVV10 against rev-vdW-DF2": {"on_each_member's_sign": {"agree": 2, "disagree": 0}, "on_each_pair's_order": {"agree": 1, "disagree": 0}, "mean_difference": -25.0, "mean_absolute_difference_as_percent_of_the_mean_size": 6.8, "mean_absolute_difference_in_changes_between_members_as_percent_of_their_mean_size": 30.8}, "optB88-vdW against rev-vdW-DF2": {"on_each_member's_sign": {"agree": 2, "disagree": 0}, "on_each_pair's_order": {"agree": 0, "disagree": 1}, "mean_difference": -188.0, "mean_absolute_difference_as_percent_of_the_mean_size": 25.5, "mean_absolute_difference_in_changes_between_members_as_percent_of_their_mean_size": 115.4}}}, {"quantity": "the lowest temperature at which one dose of the precursor by itself leaves a C atom a nm² in broken ligands, in K", "methods_and_checks": ["Our own mean-field simulations of thermal ALD on one face of the film, every 25 °C from 50 to 650 °C, with rate constants from plane-wave DFT: rev-vdW-DF2's structures and vibrations, and each functional's single points. Doses are 10 Pa of the precursor for 2 s and 100 Pa of each co-reactant for 10 s. optB88-vdW is close kin to rev-vdW-DF2, and RPBE has no dispersion, which can give a molecule a false barrier to landing. The model has only the film's own surface and buries free carbon only where a quantity says so, so it can miss the decomposition that ends a real window. It assumes that by-products never return, so that an uphill cycle can run, that a dose of Si or B limits itself, and that just one layer of a compound film can react in a cycle, and mixes freely. It also assumes that H and a co-reactant's own species don't crowd the precursor's, though in DFT's layers they do. Many windows rest on that, so a note gives rev-vdW-DF2's value with shared crowding where it differs. Each cycle has its own list of steps, whose choice can change a carbon-bearing precursor's growth hundreds of times, and decide whether there is any. A full layer can jam, since a step's products need their whole size in it, which can give a false lack of growth. Growth can be very sensitive to those sizes: making one residue 7% smaller cut one cycle's a hundredfold, and giving fragments that differ only in H their own sizes, in place of one, moved some onsets by over 200 K, in several functionals alike. Growth counts as the film's where it's near its composition, the precursor doesn't go on depositing with its residues, and no one foreign solid stays favoured, with over one atom a nm² of its foreign elements on the face, through all the doses (in unlimited growth, the precursor's) of the last cycle, or of most of the last ones where they swing. One usually is after some dose, so a real film may be impure. Growth doesn't count as self-limited where a longer dose of the precursor, or of a co-reactant with Al or Zn, was found to raise the deposit steeply, to several layers. All four functionals put every checked deposition from a halide, a carbonyl or RuO4 too far uphill, by about half of its enthalpy's mean size, so a lack of growth, or etching, may be false even where they agree. This model missed our pass mark against published processes (70% of each outcome right, and temperatures within 50 K, better than guessing their median and 75% in order). So did an earlier version, whose cases guided its changes. It ran at its own doses, on flat faces, and is fitted to no case, but wasn't built blind to any. Growth counted, self-limited or not, at any temperature that the paper tried, unless one foreign solid stayed favoured. The figures are rev-vdW-DF2's. Its new cases are too few for a pass. Of 6 processes that grew the metal, it grew it in 3, but all of those are just old cases with one more dose. In 6 that grew an oxide or a nitride, it grew no metal, but nothing else either. For 7 precursors, its temperatures of decomposition were a mean 219 K from the published ones (42% of the absolute temperature; +162 K with its sign), or 120 K (23%; +40 K) if their carbon can become graphite, against 85 K for guessing their median. Many of the published ones are only upper bounds, and one is disputed. On the old cases, which are no test of the changes, it grew the metal in 19 of the 24 that did (RPBE in 4, and rev-vdW-DF2 in 2 if every adsorbate crowds every other), and wrongly in 3 of the 11 that didn't. It was off by 78 K (16%; +58 K) in 18 lowest reported temperatures of growth, against 47 K for guessing, and by 267 K (50%; +255 K) in 8 of decomposition, or 126 K (24%; +37 K) with graphite, against 86 K. Temperatures outside 50 to 650 °C count as those ends, and without graphite 9 of the 15 precursors didn't decompose below 650 °C. Most of the processes that grew the metal burn the ligands of Ru, Rh or Ir, and none confirms the model's growth from a chloride, or of a silicide or an aluminide. The model also missed our pass mark on published processes for Co, Cu, Ni, Pt, W and four nitrides, with no silicide or aluminide among them. They were listed beforehand, but the model was then changed after runs on closely related cycles, and a few weren't calculated. In rev-vdW-DF2 it grew the metal in 13 of 15 that did (7 if every adsorbate crowds every other, and 4 in RPBE), though two of those were only a Cu precursor's own decomposition. The count stayed at 13 until more of nitrogen's steps were added, which made it 14, but that came after these results had been seen, so the gain is no test. It grew the metal in just 2 of 12 more that had been set aside as poorer tests. It grew a conducting nitride in 2 of 10 that did, and only from 450 °C. Of 28 that gave an oxide, another nitride or nothing, it wrongly grew the conductor in 11 (4 with that crowding), and nothing in 14. With O₂ or O₃ as the only co-reactant, all 12 processes of Co, Cu, Ni and W really gave oxides, but it gave the metal in 7. It was off by a mean 122 K (23% of the absolute temperature; +89 K with its sign) in 11 lowest reported temperatures of growth, most of all on the nitrides, against 79 K for guessing their median. In 11 temperatures of decomposition, many only bounds and none on Cu or Ni, it was off by 264 K (51%; +264 K), or 135 K (26%; +84 K) with graphite, against 66 K. Those figures count as 650 °C the 2 that didn't grow below that, and the 7 that didn't decompose (1 with graphite)."], "members": [{"member": "Ir(100)", "note": "Perhaps lower in rev-vdW-DF2, r²SCAN+rVV10, optB88-vdW and RPBE. The precursor's carbon has no sink in the model's main runs, so any that stays shuts the face, and limits the growth by assumption. A lack of deposition by the precursor alone, or a window's upper end, is therefore no sign that it's stable. In the other limit, if its carbon can also become graphite with no barrier, which may be too easy, the precursor alone first goes on depositing at 175 °C in rev-vdW-DF2. Only bare C atoms and chains become graphite, so any other fragments can jam the face, and delay that by over 100 K.", "rev-vdW-DF2": 323.0, "r²SCAN+rVV10": 323.0, "optB88-vdW": 323.0, "RPBE": 323.0}, {"member": "Ir(111)", "note": "None up to 923 K in RPBE. Perhaps lower in rev-vdW-DF2, r²SCAN+rVV10 and optB88-vdW. The precursor's carbon has no sink in the model's main runs, so any that stays shuts the face, and limits the growth by assumption. A lack of deposition by the precursor alone, or a window's upper end, is therefore no sign that it's stable. In the other limit, if its carbon can also become graphite with no barrier, which may be too easy, the precursor alone first goes on depositing at 175 °C in rev-vdW-DF2. Only bare C atoms and chains become graphite, so any other fragments can jam the face, and delay that by over 100 K. Near or below the simulated amounts of O*, DFT's layers rebuild the face or react, so their saturation is unsure, and a real face may go on reacting.", "rev-vdW-DF2": 323.0, "r²SCAN+rVV10": 323.0, "optB88-vdW": 323.0}, {"member": "Ir(211)", "note": "Perhaps lower in rev-vdW-DF2, r²SCAN+rVV10, optB88-vdW and RPBE. In the model all sites are alike, and each fragment and top has the best place that was found, so on this face every site can act as the step's edge, and the terraces have no paths of their own. As the precursor lands, a ligand already lets go of much of its hold on the metal, so its binding includes that, and its first barriers aren't those of the whole molecule. Whether a search finds such a form is partly chance, and can make similar precursors' binding differ by over 2 eV. The precursor's carbon has no sink in the model's main runs, so any that stays shuts the face, and limits the growth by assumption. A lack of deposition by the precursor alone, or a window's upper end, is therefore no sign that it's stable. In the other limit, if its carbon can also become graphite with no barrier, which may be too easy, the precursor alone first goes on depositing at 200 °C in rev-vdW-DF2. Only bare C atoms and chains become graphite, so any other fragments can jam the face, and delay that by over 100 K.", "rev-vdW-DF2": 323.0, "r²SCAN+rVV10": 323.0, "optB88-vdW": 323.0, "RPBE": 323.0}], "agreement": {"margin": 25.0, "all methods but RPBE": {"on_each_member's_sign": {"agree": 3, "disagree": 0}, "on_each_pair's_order": {"agree": 0, "disagree": 0, "too_close_to_tell": 3}}, "all methods": {"on_each_member's_sign": {"agree": 3, "disagree": 0}, "on_each_pair's_order": {"agree": 0, "disagree": 0, "too_close_to_tell": 3}}, "r²SCAN+rVV10 against rev-vdW-DF2": {"on_each_member's_sign": {"agree": 3, "disagree": 0}, "on_each_pair's_order": {"agree": 0, "disagree": 0, "too_close_to_tell": 3}, "mean_difference": 0.0, "mean_absolute_difference_as_percent_of_the_mean_size": 0.0, "mean_absolute_difference_in_changes_between_members_as_percent_of_their_mean_size": null}, "optB88-vdW against rev-vdW-DF2": {"on_each_member's_sign": {"agree": 3, "disagree": 0}, "on_each_pair's_order": {"agree": 0, "disagree": 0, "too_close_to_tell": 3}, "mean_difference": 0.0, "mean_absolute_difference_as_percent_of_the_mean_size": 0.0, "mean_absolute_difference_in_changes_between_members_as_percent_of_their_mean_size": null}, "RPBE against rev-vdW-DF2": {"on_each_member's_sign": {"agree": 2, "disagree": 0}, "on_each_pair's_order": {"agree": 0, "disagree": 0, "too_close_to_tell": 1}, "mean_difference": 0.0, "mean_absolute_difference_as_percent_of_the_mean_size": 0.0, "mean_absolute_difference_in_changes_between_members_as_percent_of_their_mean_size": null}}}, {"quantity": "the lowest temperature at which the precursor by itself goes on depositing if its carbon can also become graphite with no barrier, in K", "methods_and_checks": ["Our own mean-field simulations of thermal ALD on one face of the film, every 25 °C from 50 to 650 °C, with rate constants from plane-wave DFT: rev-vdW-DF2's structures and vibrations, and each functional's single points. Doses are 10 Pa of the precursor for 2 s and 100 Pa of each co-reactant for 10 s. optB88-vdW is close kin to rev-vdW-DF2, and RPBE has no dispersion, which can give a molecule a false barrier to landing. The model has only the film's own surface and buries free carbon only where a quantity says so, so it can miss the decomposition that ends a real window. It assumes that by-products never return, so that an uphill cycle can run, that a dose of Si or B limits itself, and that just one layer of a compound film can react in a cycle, and mixes freely. It also assumes that H and a co-reactant's own species don't crowd the precursor's, though in DFT's layers they do. Many windows rest on that, so a note gives rev-vdW-DF2's value with shared crowding where it differs. Each cycle has its own list of steps, whose choice can change a carbon-bearing precursor's growth hundreds of times, and decide whether there is any. A full layer can jam, since a step's products need their whole size in it, which can give a false lack of growth. Growth can be very sensitive to those sizes: making one residue 7% smaller cut one cycle's a hundredfold, and giving fragments that differ only in H their own sizes, in place of one, moved some onsets by over 200 K, in several functionals alike. Growth counts as the film's where it's near its composition, the precursor doesn't go on depositing with its residues, and no one foreign solid stays favoured, with over one atom a nm² of its foreign elements on the face, through all the doses (in unlimited growth, the precursor's) of the last cycle, or of most of the last ones where they swing. One usually is after some dose, so a real film may be impure. Growth doesn't count as self-limited where a longer dose of the precursor, or of a co-reactant with Al or Zn, was found to raise the deposit steeply, to several layers. All four functionals put every checked deposition from a halide, a carbonyl or RuO4 too far uphill, by about half of its enthalpy's mean size, so a lack of growth, or etching, may be false even where they agree. This model missed our pass mark against published processes (70% of each outcome right, and temperatures within 50 K, better than guessing their median and 75% in order). So did an earlier version, whose cases guided its changes. It ran at its own doses, on flat faces, and is fitted to no case, but wasn't built blind to any. Growth counted, self-limited or not, at any temperature that the paper tried, unless one foreign solid stayed favoured. The figures are rev-vdW-DF2's. Its new cases are too few for a pass. Of 6 processes that grew the metal, it grew it in 3, but all of those are just old cases with one more dose. In 6 that grew an oxide or a nitride, it grew no metal, but nothing else either. For 7 precursors, its temperatures of decomposition were a mean 219 K from the published ones (42% of the absolute temperature; +162 K with its sign), or 120 K (23%; +40 K) if their carbon can become graphite, against 85 K for guessing their median. Many of the published ones are only upper bounds, and one is disputed. On the old cases, which are no test of the changes, it grew the metal in 19 of the 24 that did (RPBE in 4, and rev-vdW-DF2 in 2 if every adsorbate crowds every other), and wrongly in 3 of the 11 that didn't. It was off by 78 K (16%; +58 K) in 18 lowest reported temperatures of growth, against 47 K for guessing, and by 267 K (50%; +255 K) in 8 of decomposition, or 126 K (24%; +37 K) with graphite, against 86 K. Temperatures outside 50 to 650 °C count as those ends, and without graphite 9 of the 15 precursors didn't decompose below 650 °C. Most of the processes that grew the metal burn the ligands of Ru, Rh or Ir, and none confirms the model's growth from a chloride, or of a silicide or an aluminide. The model also missed our pass mark on published processes for Co, Cu, Ni, Pt, W and four nitrides, with no silicide or aluminide among them. They were listed beforehand, but the model was then changed after runs on closely related cycles, and a few weren't calculated. In rev-vdW-DF2 it grew the metal in 13 of 15 that did (7 if every adsorbate crowds every other, and 4 in RPBE), though two of those were only a Cu precursor's own decomposition. The count stayed at 13 until more of nitrogen's steps were added, which made it 14, but that came after these results had been seen, so the gain is no test. It grew the metal in just 2 of 12 more that had been set aside as poorer tests. It grew a conducting nitride in 2 of 10 that did, and only from 450 °C. Of 28 that gave an oxide, another nitride or nothing, it wrongly grew the conductor in 11 (4 with that crowding), and nothing in 14. With O₂ or O₃ as the only co-reactant, all 12 processes of Co, Cu, Ni and W really gave oxides, but it gave the metal in 7. It was off by a mean 122 K (23% of the absolute temperature; +89 K with its sign) in 11 lowest reported temperatures of growth, most of all on the nitrides, against 79 K for guessing their median. In 11 temperatures of decomposition, many only bounds and none on Cu or Ni, it was off by 264 K (51%; +264 K), or 135 K (26%; +84 K) with graphite, against 66 K. Those figures count as 650 °C the 2 that didn't grow below that, and the 7 that didn't decompose (1 with graphite)."], "members": [{"member": "Ir(100)", "note": "With shared crowding, 473 K. The precursor's carbon has no sink in the model's main runs, so any that stays shuts the face, and limits the growth by assumption. A lack of deposition by the precursor alone, or a window's upper end, is therefore no sign that it's stable. In the other limit, if its carbon can also become graphite with no barrier, which may be too easy, the precursor alone first goes on depositing at 175 °C in rev-vdW-DF2. Only bare C atoms and chains become graphite, so any other fragments can jam the face, and delay that by over 100 K.", "rev-vdW-DF2": 448.0, "r²SCAN+rVV10": 448.0, "optB88-vdW": 473.0, "RPBE": 448.0}, {"member": "Ir(111)", "note": "The precursor's carbon has no sink in the model's main runs, so any that stays shuts the face, and limits the growth by assumption. A lack of deposition by the precursor alone, or a window's upper end, is therefore no sign that it's stable. In the other limit, if its carbon can also become graphite with no barrier, which may be too easy, the precursor alone first goes on depositing at 175 °C in rev-vdW-DF2. Only bare C atoms and chains become graphite, so any other fragments can jam the face, and delay that by over 100 K. Near or below the simulated amounts of O*, DFT's layers rebuild the face or react, so their saturation is unsure, and a real face may go on reacting.", "rev-vdW-DF2": 448.0, "r²SCAN+rVV10": 473.0, "optB88-vdW": 448.0, "RPBE": 523.0}, {"member": "Ir(211)", "note": "In the model all sites are alike, and each fragment and top has the best place that was found, so on this face every site can act as the step's edge, and the terraces have no paths of their own. As the precursor lands, a ligand already lets go of much of its hold on the metal, so its binding includes that, and its first barriers aren't those of the whole molecule. Whether a search finds such a form is partly chance, and can make similar precursors' binding differ by over 2 eV. The precursor's carbon has no sink in the model's main runs, so any that stays shuts the face, and limits the growth by assumption. A lack of deposition by the precursor alone, or a window's upper end, is therefore no sign that it's stable. In the other limit, if its carbon can also become graphite with no barrier, which may be too easy, the precursor alone first goes on depositing at 200 °C in rev-vdW-DF2. Only bare C atoms and chains become graphite, so any other fragments can jam the face, and delay that by over 100 K.", "rev-vdW-DF2": 473.0, "r²SCAN+rVV10": 498.0, "optB88-vdW": 498.0, "RPBE": 448.0}], "agreement": {"margin": 25.0, "all methods but RPBE": {"on_each_member's_sign": {"agree": 3, "disagree": 0}, "on_each_pair's_order": {"agree": 0, "disagree": 0, "too_close_to_tell": 3}}, "all methods": {"on_each_member's_sign": {"agree": 3, "disagree": 0}, "on_each_pair's_order": {"agree": 0, "disagree": 1, "too_close_to_tell": 2}}, "r²SCAN+rVV10 against rev-vdW-DF2": {"on_each_member's_sign": {"agree": 3, "disagree": 0}, "on_each_pair's_order": {"agree": 0, "disagree": 0, "too_close_to_tell": 3}, "mean_difference": 16.7, "mean_absolute_difference_as_percent_of_the_mean_size": 3.7, "mean_absolute_difference_in_changes_between_members_as_percent_of_their_mean_size": null}, "optB88-vdW against rev-vdW-DF2": {"on_each_member's_sign": {"agree": 3, "disagree": 0}, "on_each_pair's_order": {"agree": 0, "disagree": 0, "too_close_to_tell": 3}, "mean_difference": 16.7, "mean_absolute_difference_as_percent_of_the_mean_size": 3.7, "mean_absolute_difference_in_changes_between_members_as_percent_of_their_mean_size": null}, "RPBE against rev-vdW-DF2": {"on_each_member's_sign": {"agree": 3, "disagree": 0}, "on_each_pair's_order": {"agree": 0, "disagree": 0, "too_close_to_tell": 3}, "mean_difference": 16.7, "mean_absolute_difference_as_percent_of_the_mean_size": 7.3, "mean_absolute_difference_in_changes_between_members_as_percent_of_their_mean_size": null}}}, {"quantity": "the width of the film's window of self-limited growth up to 400 °C, in K (25 for each temperature in it)", "methods_and_checks": ["Our own mean-field simulations of thermal ALD on one face of the film, every 25 °C from 50 to 650 °C, with rate constants from plane-wave DFT: rev-vdW-DF2's structures and vibrations, and each functional's single points. Doses are 10 Pa of the precursor for 2 s and 100 Pa of each co-reactant for 10 s. optB88-vdW is close kin to rev-vdW-DF2, and RPBE has no dispersion, which can give a molecule a false barrier to landing. The model has only the film's own surface and buries free carbon only where a quantity says so, so it can miss the decomposition that ends a real window. It assumes that by-products never return, so that an uphill cycle can run, that a dose of Si or B limits itself, and that just one layer of a compound film can react in a cycle, and mixes freely. It also assumes that H and a co-reactant's own species don't crowd the precursor's, though in DFT's layers they do. Many windows rest on that, so a note gives rev-vdW-DF2's value with shared crowding where it differs. Each cycle has its own list of steps, whose choice can change a carbon-bearing precursor's growth hundreds of times, and decide whether there is any. A full layer can jam, since a step's products need their whole size in it, which can give a false lack of growth. Growth can be very sensitive to those sizes: making one residue 7% smaller cut one cycle's a hundredfold, and giving fragments that differ only in H their own sizes, in place of one, moved some onsets by over 200 K, in several functionals alike. Growth counts as the film's where it's near its composition, the precursor doesn't go on depositing with its residues, and no one foreign solid stays favoured, with over one atom a nm² of its foreign elements on the face, through all the doses (in unlimited growth, the precursor's) of the last cycle, or of most of the last ones where they swing. One usually is after some dose, so a real film may be impure. Growth doesn't count as self-limited where a longer dose of the precursor, or of a co-reactant with Al or Zn, was found to raise the deposit steeply, to several layers. All four functionals put every checked deposition from a halide, a carbonyl or RuO4 too far uphill, by about half of its enthalpy's mean size, so a lack of growth, or etching, may be false even where they agree. This model missed our pass mark against published processes (70% of each outcome right, and temperatures within 50 K, better than guessing their median and 75% in order). So did an earlier version, whose cases guided its changes. It ran at its own doses, on flat faces, and is fitted to no case, but wasn't built blind to any. Growth counted, self-limited or not, at any temperature that the paper tried, unless one foreign solid stayed favoured. The figures are rev-vdW-DF2's. Its new cases are too few for a pass. Of 6 processes that grew the metal, it grew it in 3, but all of those are just old cases with one more dose. In 6 that grew an oxide or a nitride, it grew no metal, but nothing else either. For 7 precursors, its temperatures of decomposition were a mean 219 K from the published ones (42% of the absolute temperature; +162 K with its sign), or 120 K (23%; +40 K) if their carbon can become graphite, against 85 K for guessing their median. Many of the published ones are only upper bounds, and one is disputed. On the old cases, which are no test of the changes, it grew the metal in 19 of the 24 that did (RPBE in 4, and rev-vdW-DF2 in 2 if every adsorbate crowds every other), and wrongly in 3 of the 11 that didn't. It was off by 78 K (16%; +58 K) in 18 lowest reported temperatures of growth, against 47 K for guessing, and by 267 K (50%; +255 K) in 8 of decomposition, or 126 K (24%; +37 K) with graphite, against 86 K. Temperatures outside 50 to 650 °C count as those ends, and without graphite 9 of the 15 precursors didn't decompose below 650 °C. Most of the processes that grew the metal burn the ligands of Ru, Rh or Ir, and none confirms the model's growth from a chloride, or of a silicide or an aluminide. The model also missed our pass mark on published processes for Co, Cu, Ni, Pt, W and four nitrides, with no silicide or aluminide among them. They were listed beforehand, but the model was then changed after runs on closely related cycles, and a few weren't calculated. In rev-vdW-DF2 it grew the metal in 13 of 15 that did (7 if every adsorbate crowds every other, and 4 in RPBE), though two of those were only a Cu precursor's own decomposition. The count stayed at 13 until more of nitrogen's steps were added, which made it 14, but that came after these results had been seen, so the gain is no test. It grew the metal in just 2 of 12 more that had been set aside as poorer tests. It grew a conducting nitride in 2 of 10 that did, and only from 450 °C. Of 28 that gave an oxide, another nitride or nothing, it wrongly grew the conductor in 11 (4 with that crowding), and nothing in 14. With O₂ or O₃ as the only co-reactant, all 12 processes of Co, Cu, Ni and W really gave oxides, but it gave the metal in 7. It was off by a mean 122 K (23% of the absolute temperature; +89 K with its sign) in 11 lowest reported temperatures of growth, most of all on the nitrides, against 79 K for guessing their median. In 11 temperatures of decomposition, many only bounds and none on Cu or Ni, it was off by 264 K (51%; +264 K), or 135 K (26%; +84 K) with graphite, against 66 K. Those figures count as 650 °C the 2 that didn't grow below that, and the 7 that didn't decompose (1 with graphite)."], "members": [{"member": "Ir(100)", "note": "With shared crowding, 100 K. The precursor's own deposition leaves 125 K of rev-vdW-DF2's window if its carbon can also become graphite with no barrier. The model keeps such atoms on top, for another dose to remove, so a real film may be less pure, or that solid. The precursor's carbon has no sink in the model's main runs, so any that stays shuts the face, and limits the growth by assumption. A lack of deposition by the precursor alone, or a window's upper end, is therefore no sign that it's stable. In the other limit, if its carbon can also become graphite with no barrier, which may be too easy, the precursor alone first goes on depositing at 175 °C in rev-vdW-DF2. Only bare C atoms and chains become graphite, so any other fragments can jam the face, and delay that by over 100 K. IrO2 or IrO3 leaves as fast as its vapour pressure in the model allows at 325 to 650 °C in rev-vdW-DF2; 500 to 650 °C in r²SCAN+rVV10; 350 to 650 °C in optB88-vdW. That rate is an upper bound, and the pressure can be several powers of ten off, so any etching, onset or end of growth there is unsure. Up to 400 °C the film is etched as IrO3 in only some functionals (400 °C in rev-vdW-DF2; 50 to 400 °C in RPBE), so that may be their error. At 50 °C that gas's vapour pressure is about 1e-21 Pa in rev-vdW-DF2, 1e-30 Pa in r²SCAN+rVV10, 1e-22 Pa in optB88-vdW and 1e2 Pa in RPBE.", "rev-vdW-DF2": 350.0, "r²SCAN+rVV10": 350.0, "optB88-vdW": 375.0, "RPBE": 0.0}, {"member": "Ir(111)", "note": "With shared crowding, 25 K. The precursor's own deposition leaves 25 K of rev-vdW-DF2's window if its carbon can also become graphite with no barrier. At 250 °C rev-vdW-DF2 favours solid C after Ir(acac)(CO)2, by 1.01 eV an atom; and IrO2 after O3, by 1.05 eV an atom. The model keeps such atoms on top, for another dose to remove, so a real film may be less pure, or that solid. The precursor's carbon has no sink in the model's main runs, so any that stays shuts the face, and limits the growth by assumption. A lack of deposition by the precursor alone, or a window's upper end, is therefore no sign that it's stable. In the other limit, if its carbon can also become graphite with no barrier, which may be too easy, the precursor alone first goes on depositing at 175 °C in rev-vdW-DF2. Only bare C atoms and chains become graphite, so any other fragments can jam the face, and delay that by over 100 K. IrO2 or IrO3 leaves as fast as its vapour pressure in the model allows at 325 to 350 and 425 to 650 °C in rev-vdW-DF2; 500 to 650 °C in r²SCAN+rVV10; 325 to 650 °C in optB88-vdW. That rate is an upper bound, and the pressure can be several powers of ten off, so any etching, onset or end of growth there is unsure. Up to 400 °C the film is etched as IrO3 in only some functionals (50 to 400 °C in RPBE), so that may be their error. At 50 °C that gas's vapour pressure is about 1e-21 Pa in rev-vdW-DF2, 1e-30 Pa in r²SCAN+rVV10, 1e-22 Pa in optB88-vdW and 1e2 Pa in RPBE. Near or below the simulated amounts of O*, DFT's layers rebuild the face or react, so their saturation is unsure, and a real face may go on reacting.", "rev-vdW-DF2": 150.0, "optB88-vdW": 150.0, "RPBE": 0.0}, {"member": "Ir(211)", "note": "With shared crowding, 25 K. The precursor's own deposition leaves 0 K of rev-vdW-DF2's window if its carbon can also become graphite with no barrier. At 300 °C rev-vdW-DF2 favours solid C after Ir(acac)(CO)2, by 1.11 eV an atom; and IrO2 after O3, by 1.06 eV an atom. The model keeps such atoms on top, for another dose to remove, so a real film may be less pure, or that solid. In the model all sites are alike, and each fragment and top has the best place that was found, so on this face every site can act as the step's edge, and the terraces have no paths of their own. As the precursor lands, a ligand already lets go of much of its hold on the metal, so its binding includes that, and its first barriers aren't those of the whole molecule. Whether a search finds such a form is partly chance, and can make similar precursors' binding differ by over 2 eV. The precursor's carbon has no sink in the model's main runs, so any that stays shuts the face, and limits the growth by assumption. A lack of deposition by the precursor alone, or a window's upper end, is therefore no sign that it's stable. In the other limit, if its carbon can also become graphite with no barrier, which may be too easy, the precursor alone first goes on depositing at 200 °C in rev-vdW-DF2. Only bare C atoms and chains become graphite, so any other fragments can jam the face, and delay that by over 100 K. IrO2 or IrO3 leaves as fast as its vapour pressure in the model allows at 325 and 400 to 650 °C in rev-vdW-DF2; 500 to 650 °C in r²SCAN+rVV10; 325 to 650 °C in optB88-vdW; 75 °C in RPBE. That rate is an upper bound, and the pressure can be several powers of ten off, so any etching, onset or end of growth there is unsure. Up to 400 °C the film is etched as IrO3 in only some functionals (400 °C in rev-vdW-DF2; 50 to 400 °C in RPBE), so that may be their error. At 50 °C that gas's vapour pressure is about 1e-21 Pa in rev-vdW-DF2, 1e-30 Pa in r²SCAN+rVV10, 1e-22 Pa in optB88-vdW and 1e2 Pa in RPBE. In rev-vdW-DF2 at 50 to 100 and 150 to 475 °C the cycles leave over 1.5 units of adsorbed oxide on each nm². It's crowded by its footprint, a rough rule on which the growth can depend strongly.", "rev-vdW-DF2": 200.0, "optB88-vdW": 50.0, "RPBE": 0.0}]}]}